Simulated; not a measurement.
{"formula": "La3AgGeTe7", "space_group": "P6_3", "property": "lattice thermal conductivity", "of": {"temperature_K": 300}, "method": {"name": "the phonons' Boltzmann equation with three-phonon, four-phonon and isotope scattering, and wave-like tunnelling between branches, on forces from r²SCAN+rVV10", "program": "The DFT code, phono3py 4.13 and FourPhonon 1.3, with our own scripts for the force constants", "known_error": "In our test of r²SCAN near 300 K on 44 crystals that are bonded in three dimensions, it lay typically 13% above single crystals' measured values and 50% above polycrystals', and one in ten was off by a factor of 2."}, "notes": ["The crystal is taken as perfectly ordered, and any mixing of its elements on one kind of site, as in a solid solution, would usually lower the conductivity, and greatly if their masses differ widely.", "The conductivity is a mean over directions, for the perfect lattice as it is at 0 K, whether or not that survives to this temperature.", "The force constants were fitted to the forces in 58 randomly displaced supercells, with Born charges found by perturbation theory with r²SCAN.", "The strongest bonds set the cubic forces' share, which says little of a loosely held atom.", "The carriers' medians are weighted by the heat that each mode carries, and that of the free path needn't be the product of the other two. These medians follow whichever modes still carry the heat, so more scattering can raise them.", "Branches are counted from the lowest at each wavevector.", "The phonons' mesh has 275 wavevectors, and a listed mode's share of the heat is that of all its equivalent wavevectors together. The modes nearest Γ also stand for the longer waves that the mesh misses, so their shares, and those of the lowest frequencies, depend on the mesh.", "Tunnelling between branches is in the conductivity, and is left out of the shares of the heat and of the medians.", "An element's sites are numbered in the order in which the structure lists them.", "Wavevectors q are in the reciprocal axes of the conventional cell.", "The values leave out spin–orbit coupling.", "The remaining notes are on the crystal's structure and ground state.", "r²SCAN+rVV10 puts Cu's and Ag's filled d levels too high, so such a compound's gap is typically 0.6 to 1.1 eV too narrow, and can close.", "With spin–orbit coupling a gap in r²SCAN+rVV10 is usually too narrow, so it needn't be nearer the real one than the gap without."], "caution": "The crystal's structure or ground state is in some doubt; see the notes after the results.", "values": {"conductivity_W_per_m_K": 1.1, "conductivity_by_axis_W_per_m_K": {"a": 1.0, "b": 1.0, "c": 1.2}, "isotopically_pure_conductivity_W_per_m_K": 1.1, "conductivity_in_100_nm_grains_W_per_m_K": 0.78, "conductivity_by_axis_within_one_100_nm_grain_W_per_m_K": {"a": 0.72, "b": 0.72, "c": 0.89}, "frequency_below_which_heat_is_carried_in_100_nm_grains_cm-1": {"50%": 28, "90%": 77}, "percent_of_heat_by_the_lowest_three_branches_in_100_nm_grains": 60, "lattice_thermal_diffusivity_mm2_per_s": 0.86, "isochoric_heat_capacity_MJ_per_m3_K": 1.27, "heat_carriers": {"median_free_path_nm": 38, "median_speed_km_per_s": 1.7, "median_lifetime_ps": 22, "percent_of_heat_capacity_that_carries_half_the_heat": 0.47}, "frequency_below_which_heat_is_carried_cm-1": {"50%": 25, "90%": 64}, "percent_of_heat_by_frequency_cm-1": {"0 to 10": 6, "10 to 20": 23, "20 to 30": 36, "30 to 40": 10, "40 to 50": 9, "50 to 60": 5, "60 to 70": 3, "70 to 80": 2, "80 to 90": 2, "over 90": 4}, "percent_of_heat_by_branch": {"1": 25, "2": 26, "3": 21, "4": 3, "5": 3, "6": 1, "7 to 72": 22}, "modes_that_carry_the_most_heat": [{"branch": 3, "at": "q = (1/5, 0, 1/11)", "equivalent_wavevectors": 12, "frequency_cm-1": 27, "speed_km_per_s": 3.0, "lifetime_ps": 23, "percent_of_heat": 8.5}, {"branch": 3, "at": "q = (1/5, 0, 0)", "equivalent_wavevectors": 6, "frequency_cm-1": 22, "speed_km_per_s": 3.2, "lifetime_ps": 31, "percent_of_heat": 7.7}, {"branch": 1, "at": "q = (1/5, 0, 0)", "equivalent_wavevectors": 6, "frequency_cm-1": 12, "speed_km_per_s": 1.8, "lifetime_ps": 66, "percent_of_heat": 5.7}, {"branch": 2, "at": "q = (1/5, 0, 1/11)", "equivalent_wavevectors": 12, "frequency_cm-1": 16, "speed_km_per_s": 1.8, "lifetime_ps": 38, "percent_of_heat": 5.2}, {"branch": 2, "at": "q = (1/5, 0, 0)", "equivalent_wavevectors": 6, "frequency_cm-1": 13, "speed_km_per_s": 1.8, "lifetime_ps": 56, "percent_of_heat": 4.8}, {"branch": 1, "at": "q = (1/5, 0, 1/11)", "equivalent_wavevectors": 12, "frequency_cm-1": 15, "speed_km_per_s": 1.8, "lifetime_ps": 26, "percent_of_heat": 3.5}, {"branch": 1, "at": "q = (0, 0, 1/11)", "equivalent_wavevectors": 2, "frequency_cm-1": 9, "speed_km_per_s": 1.9, "lifetime_ps": 150, "percent_of_heat": 3.0}, {"branch": 2, "at": "q = (0, 0, 1/11)", "equivalent_wavevectors": 2, "frequency_cm-1": 9, "speed_km_per_s": 1.8, "lifetime_ps": 140, "percent_of_heat": 2.6}], "heat_capacity_weighted_anharmonic_linewidth_percent_of_frequency": 2.6, "that_linewidth_without_four_phonon_scattering_percent": 1.1, "cubic_forces_at_classical_thermal_displacements_percent_of_harmonic": 19, "four_phonon_percent_of_heat_carrying_phonons_scattering": 6, "tunnelling_percent_of_conductivity": 14}, "structure": {"cell": {"a": 11.553, "c": 6.587}, "sites": [["Ag", "2a", 0, 0, 0], ["La", "6c", 0.1305, 0.3562, 0.0337], ["Ge", "2b", "1/3", "2/3", 0.621], ["Te", "2b", "1/3", "2/3", 0.2329], ["Te", "6c", 0.0987, 0.2679, 0.5202], ["Te", "6c", 0.0965, 0.5791, 0.7795]], "relaxed_in": "r²SCAN+rVV10", "starting_structure": "a guess, made by putting other elements into another crystal's structure, and relaxing or resizing it with learned potentials"}, "ground_state": {"method": "r²SCAN+rVV10", "program": "dft", "energy_above_hull_meV_per_atom": 4, "magnetic_order": "none"}, "notes_on_the_results": {"notes": ["The conductivity would be 9% higher without four-phonon scattering, and unchanged in the relaxation-time approximation.", "Our own correction for the longest sound waves, which phono3py's mesh samples poorly, gives 15% of the conductivity.", "The grains' walls are taken to scatter every phonon. The conductivity in grains includes 0.15 W/(m K) of tunnelling, which was calculated again with the walls' scattering added to the modes' widths. The values by axis within one grain include tunnelling.", "Tunnelling isn't calculated again for the mean values without four-phonon scattering and with one isotope of each element, but is held at 0.15 W/(m K).", "By the fitted force constants, the lowest optical mode at Γ is 35 cm⁻¹, with 56% of its kinetic energy on Ag, 23% on Te (14% on Te2) and 19% on La; and the lowest mode of the waves that double the cell, at M, is 28 cm⁻¹, moving the atoms mostly perpendicular to c, with 57% of its kinetic energy on Te (32% on Te2 and 18% on Te3), 30% on La and 11% on Ag. Under 40 cm⁻¹ the fit can be off by tens of cm⁻¹, and can hide a weak instability. A mode can be low because its atoms are heavy, so these shares needn't show which atom is held most loosely.", "A separate calculation of its harmonic spectrum, by frozen waves, found no imaginary mode at its own wavevectors.", "The remaining notes are on the crystal's structure and ground state.", "The ground state's band edges weren't searched for again with spin–orbit coupling, so its gap with that may be too wide."]}, "run_times": {"this_property": ["Drawing of randomly displaced supercells: 2 s on 4 vCPUs (AMD EPYC).", "r²SCAN+rVV10 single point, 62 runs: from 17 s (96 atoms, 2 k-points) to 4.2 min (120 atoms, 2×2×2 k-mesh) on 16 vCPUs, summing to 57 min.", "r²SCAN DFPT permittivity and Born charges with their ground state (24 atoms, 45 k-points, further k-points of its own for the field's response): 2.0 min on 16 vCPUs (AMD EPYC).", "phono3py and FourPhonon, phonon Boltzmann transport with three-phonon scattering and randomly sampled four-phonon processes, after a fit of force constants to given forces (24 atoms, 275 three-phonon q-points): 4.2 min on 16 vCPUs (Intel Xeon).", "Together these used 17 vCPU-hours."]}}